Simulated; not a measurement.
{"material": "Pnma NdGaO₃(001) on Cmce BaB₂Se₆(001)", "family": "junctions of semiconductors and insulators", "design": {"substrate": "BaB2Se6", "film": "NdGaO3", "fit": 1}, "method": "One abrupt interface between two stoichiometric slabs in vacuum, at 0 K, with the film strained to the substrate. Indices are on the axes of each space group's standard setting. Each crystal was relaxed beforehand in r²SCAN+rVV10 in VASP. The learned potential PET-MAD ranked its faces and endings, and with D3 chose the arrangement, and but for magnetic metals and some other magnets set the film's thinning and inner displacements and each slab's far face, which DFT holds as they are. r²SCAN+rVV10 in our DFT code (PAW, 480 eV, dipole correction) relaxed up to 6 Å on each side of the interface, and the same atoms of each slab alone, for up to three pairs of endings. The values are those of the pair with the highest work of separation less the cost of its two cuts, which is the potential's less what the bare slabs gain in DFT. Band edges are those of the unstrained bulk crystals in HSE06, plus any spin–orbit shift from r²SCAN in VASP, lined up by the atoms' potentials in each slab's middle, and followed to the interface along any field there.", "check_against_measurements": {"summary": "The valence offsets were compared with published measurements on 103 pairs, whatever face was measured, and the conduction offsets on 40, many of them derived from measured gaps. They were 0.91 and 0.93 eV off (root mean square). Half of the valence offsets were within 0.38 eV, but 19 missed by over 1 eV, and the worst by 3.9 eV. Sorted afterwards, those with a face that is said to be made neutral by a partly filled plane, or with a warning of a field, did no better than predicting no change, and those with a gap of over 6 eV were about 1.2 eV off. The work and the dipole are unchecked. About a fifth of the library was added after this comparison: most of its magnets, ordered alloys and semimetals, every crystal of over 24 atoms, and those with Pr, Nd or a noble gas.", "properties": {"valence offset": {"bar": "missed, with a mean error in a change of 0.92 eV, against a bar of 0.35 and 1.76 for predicting no change", "least_change_taken_as_resolved": "0.95 eV"}, "conduction offset": {"bar": "missed, with a mean error in a change of 0.70 eV, against a bar of 0.35 and 1.42 for predicting no change", "least_change_taken_as_resolved": "0.95 eV"}}}, "warnings": ["The 4f electrons of Nd are held in the core, as for a trivalent atom, by pslibrary's PAW files with an added f projector that was set by agreement with VASP.", "In real NdGaO₃, 4f levels can lie inside this gap, which may then be narrower by half an eV or more, and neither code has them.", "Nothing tests how far the two crystals would react in time, or whether this interface could be grown. Other faces, endings or oxygen contents can give very different values."], "caution": "Some of these results are doubtful; see the notes after them.", "substrate": {"formula": "BaB2Se6", "space_group": "Cmce", "lattice_lengths_A": [11.283, 7.697, 10.299], "face": "(001)", "cells_in_the_ending": 1, "outer_planes_before_relaxing": "Se, Se₂ at 0.5 Å, BaB₂ at 1.4 Å, Se₂ at 2.4 Å", "on_the_relaxed_bare_face": "each element's outermost atom lies at a depth of 0.0 Å for Se, 1.4 Å for B and 1.7 Å for Ba", "hse06_gap_eV": 2.59, "r2scan_rvv10_gap_without_spin_orbit_coupling_eV": 1.95, "spin_orbit_coupling_included": true, "bare_ionisation_energy_eV": 6.03, "bare_electron_affinity_eV": 3.44}, "film": {"formula": "NdGaO3", "space_group": "Pnma", "lattice_lengths_A": [5.503, 7.708, 5.423], "face": "(001)", "cells_in_the_ending": 1, "outer_planes_before_relaxing": "O, O at 0.4 Å, O at 1.1 Å, Nd₂Ga₂ at 1.6 Å (the cut goes through a plane of O₂, and leaves it partly filled, with O)", "on_the_relaxed_bare_face": "each element's outermost atom lies at a depth of 0.0 Å for O, 1.0 Å for Ga and 1.0 Å for Nd", "note": "The lattice lengths are the unstrained crystal's, and the bare levels the strained film's.", "hse06_gap_eV": 5.67, "r2scan_rvv10_gap_without_spin_orbit_coupling_eV": 4.63, "spin_orbit_coupling_included": true, "bare_ionisation_energy_eV": 7.81, "bare_electron_affinity_eV": 2.14}, "fit": "2 cells of NdGaO₃(001) on 2 of BaB₂Se₆(001), with [010] along [010], in 86.8 Å² and 212 atoms; the film is strained by +2.5% and −0.1% in the plane and −0.3% along its normal", "values": {"valence_offset_eV": -1.94, "conduction_offset_eV": 1.14, "work_of_separation_J_per_m2": 0.48, "shortest_distance_across_A": 2.6, "interface_dipole_eV": -0.16, "alignment": "straddling (type I), with the lower conduction edge in BaB₂Se₆ and the higher valence edge in BaB₂Se₆"}, "standard_errors": {}, "definitions": {"valence_offset_eV": "The film's valence edge less the substrate's.", "conduction_offset_eV": "The film's conduction edge less the substrate's.", "work_of_separation_J_per_m2": "The energy to part the interface into two relaxed slabs, with the film still strained.", "shortest_distance_across_A": "The shortest distance between an atom of the substrate and one of the film.", "interface_dipole_eV": "How far joining raises the film's levels against the substrate's, from where a common vacuum level puts them."}, "search": ["the learned potential PET-MAD, with D3's dispersion, relaxed 32 placings of 2 pairs of endings, and has a work of separation of 0.48 J/m² for this one", "BaB₂Se₆ ends, before relaxing and in one cell of its face, in Se, Se₂ at 0.5 Å, BaB₂ at 1.4 Å, Se₂ at 2.4 Å", "NdGaO₃ ends, before relaxing and in one cell of its face, in O, O at 0.4 Å, O at 1.1 Å, Nd₂Ga₂ at 1.6 Å (the cut goes through a plane of O₂, and leaves it partly filled, with O)", "the potential has no spin, and was given La in place of Nd"], "other_endings": ["in the same DFT with NdGaO₃ ending in O₂, O at 0.7 Å, Nd₂Ga₂ at 1.1 Å, O at 1.6 Å, which ranks 0.04 J/m² behind: valence offset −2.24 eV, conduction offset +0.84 eV, dipole −0.70 eV and work of separation 0.46 J/m², with a bare ionisation energy of 7.58 eV for NdGaO₃ and O–Ba nearest across (its joined cell's furthest atom, of Ba, moved 0.79 Å; less sure, for a slab that may have changed form)"], "bonding": "shortest distance across 2.60 Å (O–Ba, the film's atom first); contacts within 1.17 times their covalent radii and 0.7 Å of both atoms' shortest: O–Ba 1.2 per nm² at 2.60 Å, Nd–Se 5.8 per nm² at 3.28–3.65 Å", "structure": {"cell_A": [[-4.338, 6.359, 0.0], [-9.321, -6.359, 0.0], [0.0, 0.0, 51.84]], "symbols": "Se Se Se Ba B B Se Se Se Se Se Se Ba B B Se Se Se Se Se Se Ba B B Se Se Se Se Se Se Ba B B Se Se Se Se Se Se Ba B B Se Se Se Se Se Se Ba B B Se Se Se Se Se Se Ba B B Se Se Se Se Se Se Ba B B Se Se Se O O O Nd Ga Ga Nd O O O O O O Nd Ga Ga Nd O O O O O O Nd Ga Ga Nd O O O O O O Nd Ga Ga Nd O O O O O O Nd Ga Ga Nd O O O O O O Nd Ga Ga Nd O O O O O O Nd Ga Ga Nd O O O O O O Nd Ga Ga Nd O O O O O O Nd Ga Ga Nd O O O O O O Nd Ga Ga Nd O O O O O O Nd Ga Ga Nd O O O O O O Nd Ga Ga Nd O O O O O O Nd Ga Ga Nd O O O O O O Nd Ga Ga Nd O O O", "substrate_atoms": 72, "positions_from_the_learned_potential_A": [[-2.69, 3.94, 6.54], [-3.11, 0.76, 6.9], [-8.9, -3.19, 6.9], [-6.85, 0.02, 8.27], [-10.48, -2.41, 7.9], [-3.26, 2.52, 7.9], [-10.21, -0.62, 8.83], [-5.03, 2.91, 8.82], [-1.85, 2.71, 9.43], [-13.22, -0.64, 11.66], [-5.68, 2.51, 12.13], [-9.58, -0.15, 12.13], [-2.17, 3.18, 13.1], [-7.89, -0.72, 13.1], [-5.77, 0.72, 13.1], [-7.98, -2.51, 14.08], [-4.08, 0.15, 14.08], [-0.44, 0.64, 14.54], [-2.61, 3.82, 16.81], [-3.32, 0.67, 17.28], [-8.74, -3.02, 17.28], [-6.83, 0.0, 18.25], [-10.43, -2.46, 18.25], [-3.23, 2.46, 18.25], [-10.34, -0.67, 19.22], [-4.92, 3.02, 19.22], [-1.73, 2.54, 19.69], [-4.12, 6.0, 21.75], [-6.12, 2.63, 22.54], [-9.68, 0.12, 22.7], [-11.63, -2.95, 22.98], [-8.1, -0.59, 23.75], [-5.92, 0.94, 23.63], [-8.38, -2.44, 24.58], [-4.03, 0.71, 24.39], [-0.82, 0.87, 24.49], [-5.19, -2.42, 6.54], [-9.94, 0.76, 6.9], [-6.4, 3.17, 6.9], [-0.02, 0.02, 8.27], [-3.65, -2.41, 7.9], [-5.75, -3.84, 7.9], [-3.38, -0.62, 8.83], [-7.52, -3.45, 8.82], [-8.68, 2.71, 9.43], [-6.39, -0.64, 11.66], [-8.17, -3.85, 12.13], [-2.75, -0.15, 12.13], [-4.66, -3.18, 13.1], [-1.06, -0.72, 13.1], [-8.26, -5.64, 13.1], [-5.49, 3.85, 14.08], [-10.91, 0.15, 14.08], [-7.27, 0.64, 14.54], [-5.1, -2.54, 16.81], [-10.15, 0.67, 17.28], [-6.25, 3.33, 17.28], [0.0, 0.0, 18.25], [-3.6, -2.46, 18.25], [-10.06, 2.46, 18.25], [-3.51, -0.67, 19.22], [-7.41, -3.33, 19.22], [-8.56, 2.54, 19.69], [-6.57, -0.54, 22.34], [-8.16, -3.6, 22.5], [-3.19, -0.16, 22.33], [-4.79, -2.9, 24.01], [-1.34, -0.52, 23.11], [-8.49, -5.45, 23.29], [-5.52, 4.16, 24.25], [-11.3, 0.19, 24.44], [-7.32, 0.75, 25.14], [-5.83, 1.06, 45.26], [-2.16, -0.96, 45.3], [-4.07, 4.46, 44.6], [-4.01, -0.03, 44.26], [-2.57, 3.41, 44.33], [-0.83, -0.23, 44.27], [-6.14, 3.19, 44.29], [-6.76, -1.57, 44.12], [-4.08, -2.47, 43.51], [-6.7, 0.86, 42.63], [-1.68, -0.84, 42.6], [-4.38, 2.52, 42.73], [-4.2, -0.06, 41.85], [-8.67, 1.56, 41.5], [-5.34, 1.55, 41.44], [-3.12, -1.55, 41.37], [-2.01, 1.61, 41.54], [-6.56, 3.15, 41.11], [-4.66, -2.24, 40.28], [-6.34, 0.52, 40.07], [-2.32, -0.6, 39.92], [-4.01, 2.08, 39.98], [-4.1, 4.75, 39.14], [-4.33, -0.06, 38.76], [-3.01, 3.15, 38.7], [-0.84, -0.03, 38.7], [-6.35, 3.18, 38.64], [-6.57, -1.62, 38.26], [-4.02, -2.63, 37.49], [-6.66, 1.04, 37.42], [-1.69, -1.05, 37.22], [-4.33, 2.64, 37.28], [-4.24, -0.03, 36.44], [-8.68, 1.59, 36.06], [-5.34, 1.56, 36.0], [-3.17, -1.62, 36.0], [-2.0, 1.54, 35.94], [-6.44, 3.15, 35.56], [-4.65, -2.18, 34.78], [-6.34, 0.49, 34.71], [-2.32, -0.6, 34.51], [-4.01, 2.08, 34.58], [-4.1, 4.75, 33.73], [-4.33, -0.06, 33.36], [-3.01, 3.15, 33.29], [-0.84, -0.03, 33.3], [-6.35, 3.18, 33.23], [-6.57, -1.62, 32.86], [-4.04, -2.54, 32.11], [-6.64, 0.97, 31.87], [-1.68, -0.98, 31.7], [-4.38, 2.6, 31.94], [-4.11, 0.01, 30.81], [-8.69, 1.54, 30.51], [-5.31, 1.59, 30.47], [-3.2, -1.66, 30.64], [-1.96, 1.64, 30.53], [-6.44, 3.22, 30.09], [-4.55, -2.31, 29.35], [-6.27, 0.69, 29.03], [-2.24, -0.8, 28.14], [-3.91, 2.34, 29.38], [-3.84, 4.7, 27.84], [-4.52, -0.18, 27.57], [-3.33, 2.91, 27.67], [-0.77, 0.24, 27.68], [-6.6, 3.14, 27.66], [-6.65, -1.6, 27.68], [-4.33, -2.46, 26.52], [-4.73, 2.05, 26.76], [-10.49, -2.12, 45.26], [-6.82, -4.14, 45.3], [-8.73, 1.28, 44.6], [-8.67, -3.21, 44.26], [-7.23, 0.23, 44.33], [-5.49, -3.41, 44.27], [-10.81, 0.01, 44.29], [-2.09, 1.61, 44.12], [-8.74, -5.65, 43.51], [-11.37, -2.32, 42.63], [-6.34, -4.02, 42.6], [-9.04, -0.65, 42.73], [-8.86, -3.24, 41.85], [-4.01, 4.74, 41.5], [-10.0, -1.63, 41.44], [-7.78, -4.73, 41.37], [-6.67, -1.57, 41.54], [-11.22, -0.03, 41.11], [-9.32, -5.42, 40.28], [-11.0, -2.66, 40.07], [-6.98, -3.78, 39.92], [-8.67, -1.1, 39.98], [-8.77, 1.57, 39.14], [-8.99, -3.24, 38.76], [-7.67, -0.03, 38.7], [-5.5, -3.21, 38.7], [-11.01, -0.0, 38.64], [-1.91, 1.56, 38.26], [-8.68, -5.81, 37.49], [-11.33, -2.14, 37.42], [-6.35, -4.23, 37.22], [-8.99, -0.54, 37.28], [-8.9, -3.21, 36.44], [-4.02, 4.77, 36.06], [-10.0, -1.62, 36.0], [-7.83, -4.8, 36.0], [-6.66, -1.64, 35.94], [-11.1, -0.02, 35.56], [-9.31, -5.36, 34.78], [-11.0, -2.68, 34.71], [-6.98, -3.78, 34.51], [-8.67, -1.1, 34.58], [-8.77, 1.57, 33.73], [-8.99, -3.24, 33.36], [-7.67, -0.03, 33.29], [-5.5, -3.21, 33.3], [-11.01, -0.0, 33.23], [-1.91, 1.56, 32.86], [-8.71, -5.66, 32.15], [-11.3, -2.24, 31.95], [-6.32, -4.15, 31.76], [-9.02, -0.58, 31.99], [-8.76, -3.16, 30.84], [-3.99, 4.71, 30.44], [-9.96, -1.59, 30.59], [-7.83, -4.82, 30.6], [-6.63, -1.62, 30.49], [-11.17, -0.05, 30.29], [-9.36, -5.65, 29.45], [-10.88, -2.48, 29.21], [-6.84, -4.01, 28.9], [-8.6, -0.76, 29.46], [-8.68, 1.57, 28.0], [-9.0, -3.19, 27.83], [-7.92, -0.2, 27.77], [-5.47, -3.15, 27.87], [-11.18, -0.11, 27.86], [-1.79, 1.93, 27.42], [-8.6, -5.34, 26.89], [-9.31, -1.06, 26.83]], "relaxed_positions_A": [[-2.69, 3.94, 6.54], [-3.11, 0.76, 6.9], [-8.9, -3.19, 6.9], [-6.85, 0.02, 8.27], [-10.48, -2.41, 7.9], [-3.26, 2.52, 7.9], [-10.21, -0.62, 8.83], [-5.03, 2.91, 8.82], [-1.85, 2.71, 9.43], [-13.22, -0.64, 11.66], [-5.68, 2.51, 12.13], [-9.58, -0.15, 12.13], [-2.17, 3.18, 13.1], [-7.89, -0.72, 13.1], [-5.77, 0.72, 13.1], [-7.98, -2.51, 14.08], [-4.08, 0.15, 14.08], [-0.44, 0.64, 14.54], [-2.61, 3.82, 16.81], [-3.32, 0.67, 17.28], [-8.74, -3.02, 17.28], [-6.83, 0.0, 18.25], [-10.43, -2.46, 18.25], [-3.23, 2.46, 18.25], [-10.34, -0.67, 19.22], [-4.92, 3.02, 19.22], [-1.73, 2.54, 19.69], [-4.12, 6.0, 21.79], [-6.08, 2.64, 22.57], [-9.74, 0.14, 22.71], [-11.64, -2.91, 23.01], [-8.15, -0.57, 23.74], [-5.95, 0.93, 23.64], [-8.46, -2.41, 24.59], [-4.08, 0.67, 24.42], [-0.88, 0.9, 24.49], [-5.19, -2.42, 6.54], [-9.94, 0.76, 6.9], [-6.4, 3.17, 6.9], [-0.02, 0.02, 8.27], [-3.65, -2.41, 7.9], [-5.75, -3.84, 7.9], [-3.38, -0.62, 8.83], [-7.52, -3.45, 8.82], [-8.68, 2.71, 9.43], [-6.39, -0.64, 11.66], [-8.17, -3.85, 12.13], [-2.75, -0.15, 12.13], [-4.66, -3.18, 13.1], [-1.06, -0.72, 13.1], [-8.26, -5.64, 13.1], [-5.49, 3.85, 14.08], [-10.91, 0.15, 14.08], [-7.27, 0.64, 14.54], [-5.1, -2.54, 16.81], [-10.15, 0.67, 17.28], [-6.25, 3.33, 17.28], [0.0, 0.0, 18.25], [-3.6, -2.46, 18.25], [-10.06, 2.46, 18.25], [-3.51, -0.67, 19.22], [-7.41, -3.33, 19.22], [-8.56, 2.54, 19.69], [-6.61, -0.55, 22.36], [-8.2, -3.58, 22.51], [-3.22, -0.2, 22.35], [-4.81, -2.89, 23.98], [-1.37, -0.51, 23.13], [-8.52, -5.42, 23.32], [-5.52, 4.17, 24.3], [-11.32, 0.29, 24.49], [-7.38, 0.79, 25.13], [-5.79, 1.06, 45.17], [-2.12, -0.97, 45.21], [-4.03, 4.45, 44.51], [-3.97, -0.03, 44.17], [-2.53, 3.4, 44.24], [-0.79, -0.24, 44.18], [-6.1, 3.19, 44.2], [-6.71, -1.57, 44.02], [-4.04, -2.48, 43.42], [-6.66, 0.85, 42.54], [-1.64, -0.84, 42.51], [-4.34, 2.52, 42.64], [-4.16, -0.07, 41.76], [-8.63, 1.56, 41.41], [-5.3, 1.54, 41.35], [-3.08, -1.56, 41.28], [-1.97, 1.6, 41.45], [-6.52, 3.14, 41.02], [-4.61, -2.25, 40.19], [-6.3, 0.52, 39.98], [-2.28, -0.6, 39.83], [-3.97, 2.08, 39.89], [-4.06, 4.74, 39.05], [-4.29, -0.06, 38.67], [-2.97, 3.15, 38.61], [-0.8, -0.03, 38.61], [-6.31, 3.17, 38.55], [-6.53, -1.63, 38.17], [-3.98, -2.64, 37.4], [-6.62, 1.04, 37.33], [-1.65, -1.05, 37.12], [-4.29, 2.63, 37.19], [-4.2, -0.04, 36.35], [-8.64, 1.59, 35.97], [-5.3, 1.56, 35.91], [-3.13, -1.62, 35.91], [-1.96, 1.53, 35.85], [-6.4, 3.15, 35.47], [-4.61, -2.19, 34.69], [-6.3, 0.49, 34.62], [-2.28, -0.6, 34.42], [-3.97, 2.08, 34.49], [-4.06, 4.74, 33.64], [-4.29, -0.06, 33.27], [-2.97, 3.15, 33.2], [-0.8, -0.03, 33.2], [-6.31, 3.17, 33.14], [-6.53, -1.63, 32.77], [-3.96, -2.54, 32.06], [-6.6, 1.0, 31.83], [-1.58, -1.03, 31.6], [-4.38, 2.64, 31.88], [-3.98, 0.04, 30.85], [-8.56, 1.56, 30.48], [-5.24, 1.58, 30.43], [-3.15, -1.66, 30.57], [-1.9, 1.66, 30.49], [-6.47, 3.18, 29.97], [-4.59, -2.27, 29.33], [-6.16, 0.57, 29.08], [-2.28, -0.81, 28.03], [-3.82, 2.37, 29.4], [-3.81, 4.68, 27.88], [-4.57, -0.25, 27.53], [-3.34, 2.87, 27.66], [-0.82, 0.27, 27.63], [-6.63, 3.16, 27.62], [-6.68, -1.62, 27.64], [-4.35, -2.48, 26.51], [-4.77, 2.01, 26.8], [-10.45, -2.12, 45.17], [-6.78, -4.15, 45.21], [-8.69, 1.27, 44.51], [-8.63, -3.21, 44.17], [-7.19, 0.22, 44.24], [-5.45, -3.42, 44.18], [-10.76, 0.01, 44.2], [-2.05, 1.61, 44.02], [-8.7, -5.66, 43.42], [-11.32, -2.33, 42.54], [-6.3, -4.02, 42.51], [-9.0, -0.66, 42.64], [-8.82, -3.25, 41.76], [-3.97, 4.74, 41.41], [-9.96, -1.64, 41.35], [-7.74, -4.74, 41.28], [-6.63, -1.58, 41.45], [-11.18, -0.04, 41.02], [-9.27, -5.43, 40.19], [-10.96, -2.66, 39.98], [-6.94, -3.78, 39.83], [-8.63, -1.1, 39.89], [-8.72, 1.56, 39.05], [-8.95, -3.24, 38.67], [-7.63, -0.03, 38.61], [-5.46, -3.21, 38.61], [-10.97, -0.0, 38.55], [-1.87, 1.55, 38.17], [-8.64, -5.82, 37.4], [-11.28, -2.14, 37.33], [-6.31, -4.23, 37.12], [-8.95, -0.55, 37.19], [-8.86, -3.21, 36.35], [-3.97, 4.77, 35.97], [-9.96, -1.62, 35.91], [-7.79, -4.8, 35.91], [-6.62, -1.65, 35.85], [-11.06, -0.03, 35.47], [-9.27, -5.37, 34.69], [-10.96, -2.69, 34.62], [-6.94, -3.78, 34.42], [-8.63, -1.1, 34.49], [-8.72, 1.56, 33.64], [-8.95, -3.24, 33.27], [-7.63, -0.03, 33.2], [-5.46, -3.21, 33.2], [-10.97, -0.0, 33.14], [-1.87, 1.55, 32.77], [-8.63, -5.62, 32.11], [-11.26, -2.22, 31.87], [-6.22, -4.18, 31.63], [-9.02, -0.53, 31.92], [-8.67, -3.13, 30.83], [-3.93, 4.71, 30.4], [-9.92, -1.57, 30.53], [-7.78, -4.82, 30.54], [-6.61, -1.61, 30.43], [-11.24, -0.12, 30.18], [-9.41, -5.65, 29.41], [-10.77, -2.53, 29.17], [-6.87, -4.07, 28.79], [-8.55, -0.71, 29.45], [-8.56, 1.61, 28.04], [-8.98, -3.22, 27.78], [-7.95, -0.2, 27.72], [-5.47, -3.19, 27.85], [-11.25, -0.18, 27.84], [-1.77, 1.97, 27.34], [-8.61, -5.36, 26.85], [-9.36, -1.06, 26.84]], "largest_force_eV_per_A": 0.057}, "notes_on_the_results": {"warnings": ["In the slab of NdGaO₃, the elements' potentials have shifted from the bulk's by amounts that differ by 0.42 eV, and their mean places its edges.", "NdGaO₃'s bare levels, and so the dipole, are those of its partly filled plane, and may be far from a real surface's. So may the line-up, where the crystals hardly bond.", "In the joined cell, through much of the slab of NdGaO₃, some distances between neighbours have changed by about 0.3 Å beyond any strain, so it may no longer have the structure that is named."]}, "run_times": ["structure search with the learned potential PET-MAD and D3 (212 atoms): 886 s on 16 vCPUs (AMD EPYC).", "r²SCAN+rVV10 potentials and edges of a bulk crystal in our DFT code, 2 runs (18 to 20 atoms): 6 to 7 s each on 16 vCPUs (AMD EPYC).", "HSE06 band edges of a bulk crystal in our DFT code (18 atoms): 23 s on 16 vCPUs (Intel Xeon).", "HSE06 band edges of a bulk crystal in our DFT code (20 atoms): 39 s on 60 vCPUs (Intel Xeon).", "r²SCAN+rVV10 relaxation of a slab in our DFT code, 5 runs (72 to 212 atoms): 54 to 1,552 s each on 16 vCPUs (AMD EPYC).", "r²SCAN+rVV10 single point of a slab in our DFT code, 5 runs (72 to 212 atoms): 63 to 512 s each on 16 vCPUs (AMD EPYC)."]}